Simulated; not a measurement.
{"material": "amorphous Sb₁₂Si₇Se₇₀.₅S₁₀.₅", "family": "chalcogenide glasses", "design": {"Ge": 0, "As": 0, "Sb": 12, "Si": 7, "Ga": 0, "chalcogens": {"Se": 87, "S": 13}}, "nominal_atomic_percent": {"Sb": 12, "Si": 7, "Se": 70.47, "S": 10.53}, "method": "One small cell of this glass. Two learned potentials were used, both NEPs fitted to r²SCAN-D3. The second is the first, fitted further with 1,739 structures of Sb with S, Se or Te. The second quenched this cell from the melt, at the density of its own larger glasses. The first's quench, which is also among the runs, only gave the glass's own record its density. r²SCAN-D3 in the DFT code relaxed the atoms without spin, with the volume held, and HSE06 was run on the result. A gap lies between a cell's highest filled and lowest empty levels at Γ. The gap without tail states leaves about four orbitals per hundred atoms out of each band. The formation energy is from the elements' crystals, with no correction. The quench is many orders of magnitude faster than any real melt's, and the glass has no hydrogen or pores, so a deposited film may be denser or lighter. This composition may crystallise or unmix when it is really melted. The potentials' structures are approximate, which can leave the gaps a little too narrow, and the second's haven't been compared with measurements. No glass with Sb and without Ge was compared with measurements.", "check_against_measurements": "None of these values has been checked against measurements.", "atoms_in_the_cell": {"S": 8, "Sb": 10, "Se": 57, "Si": 6}, "shows_crystalline_order": false, "formation_energy_ev_per_atom": -0.106, "r2scan_gap_ev": null, "r2scan_gap_without_tail_states_ev": 1.682, "hse06_gap_ev": null, "hse06_gap_without_tail_states_ev": 2.237, "relaxation": {"converged": true, "largest_force_left_ev_per_angstrom": 0.046}, "structure_from_the_learned_potential": {"cubic_cell_side_angstrom": 13.632, "positions_angstrom": {"S": [[10.886, 3.618, 1.831], [6.635, 12.069, 6.739], [12.271, 0.88, 13.393], [9.344, 0.502, 1.161], [1.611, 5.468, 6.586], [9.868, 3.325, 12.553], [12.663, 6.675, 13.254], [1.357, 11.682, 3.296]], "Sb": [[1.651, 1.876, 1.684], [4.761, 0.797, 10.789], [9.241, 11.57, 4.092], [2.683, 11.135, 11.098], [7.356, 8.021, 3.408], [5.624, 12.031, 0.683], [10.765, 9.663, 0.58], [5.327, 4.022, 9.371], [8.447, 2.098, 10.875], [0.046, 5.55, 1.638]], "Se": [[11.001, 8.386, 10.169], [2.051, 3.132, 3.93], [13.063, 12.649, 6.77], [1.781, 9.966, 8.102], [3.984, 8.357, 12.76], [3.165, 12.949, 6.789], [4.48, 5.218, 0.769], [6.774, 5.375, 1.098], [5.145, 9.737, 6.303], [11.806, 3.027, 9.403], [9.459, 6.755, 2.509], [6.842, 12.635, 4.714], [2.3, 3.57, 7.443], [6.761, 0.965, 12.487], [0.873, 5.107, 10.553], [8.39, 10.783, 9.173], [7.428, 4.473, 10.793], [9.989, 3.252, 7.925], [8.564, 9.257, 5.511], [6.012, 1.622, 8.598], [6.701, 6.002, 5.115], [12.567, 0.955, 3.758], [6.326, 8.442, 13.152], [3.57, 8.153, 5.466], [12.504, 10.537, 5.849], [8.426, 5.895, 6.658], [7.444, 8.63, 9.122], [9.997, 1.315, 6.611], [8.855, 7.538, 10.617], [6.732, 10.592, 12.399], [0.498, 9.876, 4.284], [3.699, 6.231, 2.773], [13.213, 8.76, 13.341], [10.048, 7.535, 6.199], [3.324, 12.709, 13.098], [4.913, 11.21, 9.692], [12.232, 4.309, 4.995], [1.558, 7.35, 10.33], [3.524, 11.557, 3.619], [11.241, 8.199, 2.939], [4.275, 1.452, 1.418], [0.605, 1.951, 7.066], [3.874, 7.201, 10.704], [3.428, 6.597, 7.182], [1.383, 3.92, 0.14], [10.375, 11.6, 12.294], [12.035, 11.577, 1.821], [9.122, 2.225, 4.601], [1.257, 13.111, 10.032], [5.389, 2.597, 3.171], [7.334, 3.281, 2.12], [4.353, 10.079, 1.953], [8.295, 10.564, 1.942], [10.631, 10.295, 8.891], [12.623, 5.207, 9.153], [1.85, 7.429, 1.961], [3.772, 3.156, 11.283]], "Si": [[10.943, 12.918, 0.371], [10.61, 2.036, 0.403], [0.094, 2.566, 4.916], [3.833, 10.963, 7.703], [11.158, 2.737, 3.751], [1.347, 12.207, 7.947]]}}, "structure_relaxed_by_dft": {"cubic_cell_side_angstrom": 13.632, "positions_angstrom": {"S": [[11.037, 3.941, 2.464], [7.114, 11.733, 6.727], [11.86, 1.824, 13.276], [9.418, 0.86, 1.571], [3.111, 4.319, 7.541], [9.076, 3.978, 13.526], [12.17, 6.727, 12.666], [1.366, 11.513, 3.302]], "Sb": [[1.05, 2.764, 1.862], [4.484, 1.286, 10.737], [9.738, 11.038, 3.793], [2.566, 10.841, 11.052], [7.37, 7.527, 3.22], [5.002, 12.09, 0.743], [10.284, 10.444, 0.013], [5.418, 4.618, 9.432], [8.185, 2.625, 11.595], [13.365, 6.537, 1.217]], "Se": [[11.567, 8.251, 9.61], [1.812, 3.555, 4.233], [13.063, 11.941, 6.471], [2.153, 9.563, 7.766], [4.096, 7.925, 12.606], [3.199, 12.709, 6.734], [3.875, 5.941, 2.678], [5.845, 5.648, 1.323], [5.817, 9.879, 6.677], [11.507, 3.381, 9.876], [9.309, 7.296, 1.48], [7.4, 12.231, 4.631], [3.034, 2.088, 7.553], [6.229, 1.154, 12.628], [1.344, 4.295, 9.986], [8.501, 10.17, 9.989], [7.254, 5.018, 11.246], [9.668, 2.979, 8.531], [8.741, 8.936, 5.17], [6.095, 2.131, 8.829], [7.868, 5.195, 4.365], [12.596, 1.014, 4.099], [6.297, 8.553, 12.968], [5.055, 6.743, 6.301], [12.838, 9.742, 5.798], [8.823, 5.845, 6.415], [7.954, 8.14, 8.889], [9.909, 1.133, 7.028], [9.546, 6.846, 9.972], [6.489, 10.88, 12.591], [0.17, 9.717, 3.489], [3.926, 7.574, 4.287], [12.989, 8.756, 12.221], [10.442, 7.344, 5.719], [2.839, 12.573, 12.964], [4.846, 11.309, 9.834], [12.062, 4.105, 5.759], [1.561, 6.655, 10.457], [3.496, 11.124, 3.816], [11.024, 8.725, 2.241], [3.327, 1.543, 1.377], [0.675, 1.707, 7.374], [3.783, 7.331, 10.244], [4.866, 4.482, 6.031], [1.619, 4.849, 0.445], [9.778, 12.689, 12.009], [12.089, 12.04, 1.039], [9.086, 1.983, 5.005], [0.953, 12.517, 9.815], [4.826, 2.372, 3.012], [6.549, 3.347, 1.887], [4.357, 9.912, 1.973], [8.312, 11.074, 1.699], [10.579, 10.273, 8.922], [12.844, 5.129, 8.983], [0.945, 8.708, 0.501], [3.801, 3.789, 11.332]], "Si": [[10.794, 0.007, 0.096], [10.34, 2.645, 0.907], [0.095, 2.588, 5.337], [4.065, 10.856, 7.76], [11.107, 2.741, 4.228], [1.352, 11.717, 7.725]]}}, "notes_on_the_results": {"why_null": "Values of r2scan_gap_ev and hse06_gap_ev that aren't known to be sound are left out."}, "run_times": ["the first learned potential's quench at 0.5 K/ps in LAMMPS, 4 melts to a run, 4 runs (399 to 400 atoms): 6,161 to 6,963 s each on 4 vCPUs (AMD EPYC).", "the second learned potential's quench at 0.5 K/ps in LAMMPS, 16 melts to a run: 4,741 s on 16 vCPUs (AMD EPYC).", "the second learned potential's quench of small cells in LAMMPS, 6 cells to a run: 138 s on 8 vCPUs (Intel Xeon).", "r²SCAN-D3 relaxation of the atoms in the DFT code, 6 cells to a run: 1,174 s on 16 vCPUs (Intel Xeon).", "HSE06 single point, 6 cells to a run: 482 s on 16 vCPUs (Intel Xeon).", "r²SCAN-D3 single point, 6 cells to a run: 66 s on 16 vCPUs (Intel Xeon)."]}